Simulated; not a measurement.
{"formula": "Lu3BiO3", "space_group": "C2/m", "property": "Raman spectrum", "method": {"name": "harmonic modes at Γ, from force constants, Born charges and Raman tensors by perturbation theory in r²SCAN, with Placzek's formula for a powder's areas at 532 nm and 300 K, off resonance", "program": "The DFT code, with our own scripts for the modes, their symmetries and their areas", "known_error": "In our tests on 40 insulators, half of 110 measured Raman lines were met within 1.4%, and nine in ten within 7%."}, "notes": ["Strongest means of largest area. Widths aren't calculated, and a narrow line may stand taller.", "Only a few kinds of bond are examined in naming a mode's motion, so it may also stretch others.", "The vibrations are calculated without spin–orbit coupling, which can shift them with such heavy atoms."], "caution": "Some of these results are doubtful; see the notes after them.", "structure": {"cell": {"a": 12.823, "b": 3.799, "c": 11.508, "beta": 118.26}, "sites": [["Lu", "4i", 0.1221, 0, 0.4412], ["Lu", "4i", 0.129, 0, 0.9038], ["Lu", "4i", 0.3454, 0, 0.7956], ["Bi", "4i", 0.3824, 0, 0.3198], ["O", "4i", 0.0618, 0, 0.1873], ["O", "4i", 0.3109, 0, 0.5927], ["O", "4i", 0.3372, 0, 0.9855]], "relaxed_in": "r²SCAN", "starting_structure": "a guess, made by putting other elements into another crystal's structure, and relaxing or resizing it with learned potentials"}, "values": {"lines_allowed_by_symmetry": 21, "strongest_line_cm-1": null, "strongest_line_percent_of_area": null, "strongest_line_efficiency_1e-9_per_cm_per_sr": null, "total_efficiency_1e-9_per_cm_per_sr": null, "lines": [{"frequency_cm-1": 52, "symmetry": "Ag", "area_percent_of_strongest": null, "kinetic_energy_and_motion": "Lu 67%, Bi 31%"}, {"frequency_cm-1": 59, "symmetry": "Bg", "area_percent_of_strongest": null, "kinetic_energy_and_motion": "Bi 78%, Lu 21%"}, {"frequency_cm-1": 63, "symmetry": "Ag", "area_percent_of_strongest": null, "kinetic_energy_and_motion": "Lu 88%"}, {"frequency_cm-1": 83, "symmetry": "Bg", "area_percent_of_strongest": null, "kinetic_energy_and_motion": "Lu 78%, Bi 20%"}, {"frequency_cm-1": 89, "symmetry": "Ag", "area_percent_of_strongest": null, "kinetic_energy_and_motion": "Bi 58%, Lu 38%"}, {"frequency_cm-1": 101, "symmetry": "Ag", "area_percent_of_strongest": null, "kinetic_energy_and_motion": "Lu 61%, Bi 35%"}, {"frequency_cm-1": 106, "symmetry": "Bg", "area_percent_of_strongest": null, "kinetic_energy_and_motion": "Lu 97%"}, {"frequency_cm-1": 109, "symmetry": "Ag", "area_percent_of_strongest": null, "kinetic_energy_and_motion": "Lu 55%, Bi 42%"}, {"frequency_cm-1": 113, "symmetry": "Bg", "area_percent_of_strongest": null, "kinetic_energy_and_motion": "Lu 98%"}, {"frequency_cm-1": 127, "symmetry": "Ag", "area_percent_of_strongest": null, "kinetic_energy_and_motion": "Lu 70%, Bi 22%"}, {"frequency_cm-1": 154, "symmetry": "Ag", "area_percent_of_strongest": null, "kinetic_energy_and_motion": "Lu 87%"}, {"frequency_cm-1": 161, "symmetry": "Ag", "area_percent_of_strongest": null, "kinetic_energy_and_motion": "Lu 95%"}, {"frequency_cm-1": 251, "symmetry": "Ag", "area_percent_of_strongest": null, "kinetic_energy_and_motion": "O 69%, Lu 30%"}, {"frequency_cm-1": 335, "symmetry": "Ag", "area_percent_of_strongest": null, "kinetic_energy_and_motion": "O 96%; stretches Lu–O"}, {"frequency_cm-1": 385, "symmetry": "Ag", "area_percent_of_strongest": null, "kinetic_energy_and_motion": "O 98%; stretches Lu–O"}, {"frequency_cm-1": 403, "symmetry": "Bg", "area_percent_of_strongest": null, "kinetic_energy_and_motion": "O 96%; stretches Lu–O"}, {"frequency_cm-1": 408, "symmetry": "Bg", "area_percent_of_strongest": null, "kinetic_energy_and_motion": "O 98%; stretches Lu–O"}, {"frequency_cm-1": 431, "symmetry": "Ag", "area_percent_of_strongest": null, "kinetic_energy_and_motion": "O 98%; stretches Lu–O"}, {"frequency_cm-1": 488, "symmetry": "Bg", "area_percent_of_strongest": null, "kinetic_energy_and_motion": "O 99%; stretches Lu–O"}, {"frequency_cm-1": 493, "symmetry": "Ag", "area_percent_of_strongest": null, "kinetic_energy_and_motion": "O 97%; stretches Lu–O"}, {"frequency_cm-1": 552, "symmetry": "Ag", "area_percent_of_strongest": null, "kinetic_energy_and_motion": "O 99%; stretches Lu–O"}], "optical_modes_by_where_symmetry_allows_them": {"Raman": "14Ag + 7Bg", "infrared": "6Au + 12Bu"}, "mean_electronic_permittivity": 9.55}, "ground_state": {"method": "r²SCAN", "program": "dft", "energy_above_hull_meV_per_atom": 45, "magnetic_order": "none"}, "notes_on_the_results": {"notes": ["In r²SCAN the crystal has almost no gap, so any laser would be in resonance. So the lines' areas are unsettled, and nothing that rests on them counts as a value.", "By the unsettled areas, the line of largest area, at 335 cm⁻¹ and of symmetry Ag, has an efficiency of 15992 × 10⁻⁹ per cm and steradian, and 22% of the area of all the lines. Together, they have 72955 × 10⁻⁹ per cm and steradian.", "The line at 63 cm⁻¹ is 69% as strong as the strongest, so the calculation's error could make them change places.", "In the vibration at 335 cm⁻¹, with the largest move of an atom taken as 0.1 Å, the first-order changes of length include −0.02 to +0.09 Å for Lu–O (2.16 to 2.37 Å long, and changing most at 2.37).", "For the three strongest lines by the unsettled areas, the sites with at least 15% of the kinetic energy are: O3 (81%) in the Ag line at 335 cm⁻¹; Lu1 (70%) in the Ag line at 63 cm⁻¹; O1 (58%) and Lu3 (17%) in the Ag line at 251 cm⁻¹. An element's sites are numbered in the structure's order.", "With a least direct gap of only 0.71 eV in r²SCAN, the Raman strengths are rough, and in our test a gap of 1.2 eV gave ZnO the wrong strongest line. They grow fast as a gap narrows, so any error in the gap shows in them, and a laser of 2.33 eV that is near the real gap, or above it, gives other strengths, by resonance.", "A separate calculation of its harmonic spectrum, by frozen waves, found no imaginary mode at its own wavevectors.", "The remaining notes are on the crystal's structure and ground state.", "In r²SCAN, a gap as narrow as this crystal's is often half the real one, or less."]}, "run_times": {"this_property": ["r²SCAN DFPT Γ-point phonons, permittivity and Born charges with their ground state (14 atoms, 160 k-points, 640-point k-mesh for the density and further k-points of its own for the field's response): 11 min on 16 vCPUs (Intel Xeon).", "r²SCAN DFPT Raman tensors and χ⁽²⁾ with their ground state (14 atoms, 72 k-points, 576-point k-mesh for the density and further k-points of its own for the field's response): 57 min on 16 vCPUs (Intel Xeon).", "Together these used 18 vCPU-hours."]}}